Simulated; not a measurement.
{"series": "S at the Σ9 (114)[1-10] symmetric tilt boundary of fcc metals", "what_changes": "the host", "about": "These values are gathered from the members' own records, and the series may have further members that aren't given here. A pair of members is compared in the methods that have both. The methods disagree on it if two put it in opposite orders, each by more than any stated margin, and it's otherwise too close to tell if one is within that margin. Signs are counted likewise. A percentage is null where the mean size is within the margin. Agreement between methods doesn't show that they're right.", "quantities": [{"quantity": "segregation energy, in eV: the guest's lowest form at the boundary less its lowest in the bulk, so negative where it's bound", "methods_and_checks": ["r²SCAN relaxations, from a learned potential's search, with the other methods as single points on those structures, scaled to their own lattices. They're at 0 K, with one guest in a small periodic cell. In our tests on 14 cases in metals, twice the area moved the lowest segregation energy by 0.04 eV on average (6% of the mean size, and at most 0.20 eV), and the change in the work of separation by 0.05 eV on average (5% of the mean size, and at most 0.39 eV). Harder searches on other potentials found a form over 0.05 eV lower, in the bulk or at the boundary, in none of 40 random cases, and on the faces in 1 of 40. This sort missed its lab check, of segregation energies in metals. Differences between guests' enthalpies in one metal were off by 0.43 eV, or 139% of their measured size. The median of three of our higher-energy boundaries stood for a polycrystal. Ours is the lowest site's energy at 0 K, while a measurement is made hot, and averages over many sites."], "members": [{"member": "Cu", "r²SCAN": -0.51, "PBEsol": -0.49, "RPBE": -0.41}, {"member": "Rh", "r²SCAN": -1.01, "PBEsol": -0.95, "RPBE": -0.87}, {"member": "Ir", "r²SCAN": -1.72, "PBEsol": -1.69, "RPBE": -1.49}], "agreement": {"margin": 0.05, "all methods": {"on_each_member's_sign": {"agree": 3, "disagree": 0}, "on_each_pair's_order": {"agree": 3, "disagree": 0}}, "PBEsol against r²SCAN": {"on_each_member's_sign": {"agree": 3, "disagree": 0}, "on_each_pair's_order": {"agree": 3, "disagree": 0}, "mean_difference": 0.0367, "mean_absolute_difference_as_percent_of_the_mean_size": 3.4, "mean_absolute_difference_in_changes_between_members_as_percent_of_their_mean_size": 3.3}, "RPBE against r²SCAN": {"on_each_member's_sign": {"agree": 3, "disagree": 0}, "on_each_pair's_order": {"agree": 3, "disagree": 0}, "mean_difference": 0.157, "mean_absolute_difference_as_percent_of_the_mean_size": 14.5, "mean_absolute_difference_in_changes_between_members_as_percent_of_their_mean_size": 10.7}}}, {"quantity": "change in the ideal work of separation, in eV for each guest, when the boundary is parted into two free faces, with the guest in its lowest form on or just under either face", "methods_and_checks": ["r²SCAN relaxations, from a learned potential's search, with the other methods as single points on those structures, scaled to their own lattices. They're at 0 K, with one guest in a small periodic cell. In our tests on 14 cases in metals, twice the area moved the lowest segregation energy by 0.04 eV on average (6% of the mean size, and at most 0.20 eV), and the change in the work of separation by 0.05 eV on average (5% of the mean size, and at most 0.39 eV). Harder searches on other potentials found a form over 0.05 eV lower, in the bulk or at the boundary, in none of 40 random cases, and on the faces in 1 of 40. This sort passed its lab check, of the sign of a guest's effect on cohesion in metals. Most of those measurements are loose, and the size of the change is unchecked."], "members": [{"member": "Cu", "r²SCAN": -2.04, "PBEsol": -1.85, "RPBE": -1.8}, {"member": "Rh", "note": "In r²SCAN, on the faces, the cell without the guest is magnetic, which may be an artefact. So its faces are metastable, and the value of a guest that disturbs them is unsure by up to about 0.5 eV.", "r²SCAN": -3.06, "PBEsol": -3.1, "RPBE": -2.9}, {"member": "Ir", "note": "The parted cell's thin grains or its second boundary changed as it relaxed. ", "r²SCAN": -3.49, "PBEsol": -3.32, "RPBE": -3.36}], "agreement": {"margin": 0.05, "all methods": {"on_each_member's_sign": {"agree": 3, "disagree": 0}, "on_each_pair's_order": {"agree": 3, "disagree": 0}}, "PBEsol against r²SCAN": {"on_each_member's_sign": {"agree": 3, "disagree": 0}, "on_each_pair's_order": {"agree": 3, "disagree": 0}, "mean_difference": 0.107, "mean_absolute_difference_as_percent_of_the_mean_size": 4.7, "mean_absolute_difference_in_changes_between_members_as_percent_of_their_mean_size": 15.9}, "RPBE against r²SCAN": {"on_each_member's_sign": {"agree": 3, "disagree": 0}, "on_each_pair's_order": {"agree": 3, "disagree": 0}, "mean_difference": 0.177, "mean_absolute_difference_as_percent_of_the_mean_size": 6.2, "mean_absolute_difference_in_changes_between_members_as_percent_of_their_mean_size": 7.6}}}]}